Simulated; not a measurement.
{"reaction": "Pt(MeCp)(CH3)3 + HI → Pt(MeCp)(CH3)2I + CH4", "what": "Protolysis in the gas: the I of HI takes the place of CH3 on Pt, and that leaves with its H.", "abbreviations": {"MeCp": "methylcyclopentadienyl, C6H7"}, "about": "One reaction of two uncharged molecules in the gas. The first is a precursor for atomic layer or chemical vapour deposition, a fragment of one or the product of its earlier exchanges, and the other a co-reactant, etchant, by-product or radical that it may meet. Such reactions run where doses overlap, and are only analogues of those on a surface. The reaction was listed by rule, so the same pair may react faster in another way, and its molecules may never have been made. Each is taken as a monomer, though some, such as BH3 and many of Al's, dimerise. Formulas show which atoms are joined, and no multiple bonds.", "method": {"program": "PySCF 2.15.1, in Gaussian basis sets with density fitting. Elements beyond Kr have scalar-relativistic core potentials, and lighter ones no relativity.", "search": "The learned potential OrbMol-v2 searched each molecule's shapes, conformers and spins. It sought the path from random guesses with the bonds half made, and by drawing the free molecules together, and followed each saddle down on both sides. Isomers of one complex are taken to interconvert freely.", "structures": "The lowest few forms of each molecule and the lowest path's saddles were relaxed in ωB97X-D3(BJ), in def2-TZVP with def2-SVP on C and H. So were that path's intermediates, and the reactants' complex and the deepest one where the potential binds them by over 34 kJ/mol, in one whole spin. That functional also gave the harmonic vibrations (by finite differences), the dipoles, the Mayer bond orders and the Hirshfeld charges, whose free atoms are spherical, spin-restricted Hartree–Fock ones.", "energies": "Single points on those structures in def2-TZVPD, with no counterpoise correction. ωB97M-V is the main method, and each molecule has the spin that is lowest in it. Open shells are unrestricted, and so is a singlet saddle, pair's complex or molecule with a partly filled d shell, where ωB97X-D3(BJ) finds that lower. Those states were tested for stability only in that functional, from which the others start. The d⁰ molecules of Cr, Ru and Os were tested too, unless a doubt says otherwise, but are taken as open shells only where all four functionals prefer that by 8 kJ/mol or more, since exact exchange favours it. Other singlet molecules are restricted and untested. r²SCAN has no exact exchange, and usually puts barriers too low. Spin–orbit coupling is left out, but for the levels of free O, OH and halogen atoms, which are from separate first-order PBE0 runs in our DFT code.", "thermal_terms": "Ideal gases at 1 bar, of rigid rotors with unscaled harmonic vibrations, each in one conformer. The entropy of modes under about 100 cm⁻¹ is damped by Grimme's formula. All the methods share these terms.", "rates": "Transition-state theory from the free reactants over each saddle, with Eckart's tunnelling. That is in series with their meeting, as hard spheres 5 Å across, and with the products' parting, by detailed balance with such a meeting (or for a single product, with its falling apart at kT/h). They're forward rates, in the limit of high pressure, with any complex in a steady state. An error of 10 kJ/mol changes one eightfold at 300 °C. The shared entropies' error can be tenfold too, and isn't in the spread."}, "known_errors": ["Against measurements on small molecules, ωB97M-V missed three of our five marks. Its reaction enthalpies are off by 7 kJ/mol on average (8%) in 27 cases with no transition metal, which passed, and by 20 (24%) in 14 with one, which missed. Its 16 rates of abstraction are off threefold on average, which passed. Its 12 other rates are off twentyfold, and their changes between like cases by 106%, which missed. The worst are its only two of transition metals: Ti(NMe2)4 with NH3 is ten million times too slow, for no known reason, and Fe(CO)4 with H2, which changes spin, 20,000 times too fast. Its 20 activation energies are off by 7 kJ/mol (42%), which missed. In that order CCSD(T), which lacks that Ti case, is off by 6%, 16%, elevenfold, eightfold and 21%. Four more cases have no calculated rate. Nearly all the rates are of silanes and germanes, and none is of Mo, W, Ru, Rh or Ir, nor of an exchange between centres, a silylation, an addition to an oxo or a transfer of O.", "In 47 random cases with a rate, most of them small, a separate search from other random starts gave one over ten times higher in 1 (2%), by 300,000 times, and over ten times lower in 2.", "DFT refines only the potential's lowest saddle for a stage, unless that fails. "], "molecules": {"Pt(MeCp)(CH3)3": {"spin": "singlet", "reacting_bonds": ["Pt–C 2.05 Å, order 0.95"], "charges_e": ["Pt +0.49"], "dipole_D": 1.75, "symmetry_number": 1}, "HI": {"spin": "singlet", "reacting_bonds": ["H–I 1.61 Å, order 0.99"], "dipole_D": 0.51, "symmetry_number": 1}, "Pt(MeCp)(CH3)2I": {"spin": "singlet", "reacting_bonds": ["Pt–I 2.59 Å, order 0.82"], "charges_e": ["Pt +0.45"], "dipole_D": 5.5, "symmetry_number": 1}, "CH4": {"spin": "singlet", "reacting_bonds": ["H–C 1.10 Å, order 1.00"], "dipole_D": 0.0, "symmetry_number": 12}}, "reaction_enthalpy_at_298_K_kJ_mol": {"ωB97M-V": -117.0, "PW6B95-D3(BJ)": -125.7, "PBE0-D3(BJ)": -122.0, "r²SCAN-D4": -118.7, "range": "8.7 kJ/mol, 7% of their mean size", "signs": "agree"}, "of_which_zero_point_kJ_mol": 10.8, "reaction_entropy_at_298_K_J_mol_K": -16.0, "ωB97M-V_reaction_free_energy_at_1_bar_kJ_mol": {"100 °C": -111.4, "200 °C": -110.2, "300 °C": -109.0, "400 °C": -107.6}, "paths": [{"whole_spin": "singlet", "tries": 192, "path": "The lowest found. A lower one may exist.", "stages": [{"imaginary_mode_cm-1": "942i", "enthalpy_over_the_free_reactants_at_298_K_kJ_mol": {"ωB97M-V": 83.6, "PW6B95-D3(BJ)": 75.9, "PBE0-D3(BJ)": 64.5, "r²SCAN-D4": 64.5, "range": "19.1 kJ/mol, 26% of their mean size", "signs": "agree"}, "of_which_zero_point_kJ_mol": 5.5, "entropy_at_298_K_J_mol_K": -167.2, "parting": ["Pt–C 2.23 Å, order 0.63", "H–I 2.15 Å, order 0.46"], "forming": ["Pt–I 3.69 Å, order 0.08", "H–C 1.40 Å, order 0.39"], "other_bonds_between_the_two": ["Pt–H 1.85 Å, order 0.20"], "charge_on_the_first_reactants_atoms_e": 0.43, "structure_Å": "Pt 0.00 0.00 0.00; C 0.13 -0.56 -1.98; H 0.30 -1.65 -2.03; H -0.81 -0.31 -2.50; H 0.96 -0.05 -2.49; C 2.20 -0.36 -0.05; H 2.06 -1.34 -0.52; H 2.79 -0.52 0.86; H 2.73 0.31 -0.73; C 0.14 1.88 -0.83; H 0.05 2.60 -0.01; H -0.66 2.02 -1.57; H 1.12 2.01 -1.32; C -1.94 1.99 1.87; H -2.73 2.01 2.64; H -2.30 2.54 0.99; H -1.05 2.48 2.27; C -1.63 0.57 1.51; C -0.73 -0.29 2.18; H -0.10 0.00 3.03; C -0.75 -1.59 1.54; H -0.16 -2.46 1.85; C -1.64 -1.53 0.46; H -1.87 -2.33 -0.24; C -2.13 -0.17 0.36; H -2.88 0.20 -0.34; I 2.07 2.10 2.21; H 1.59 0.62 0.74"}, {"imaginary_mode_cm-1": "72i", "enthalpy_over_the_free_reactants_at_298_K_kJ_mol": {"ωB97M-V": 69.3, "PW6B95-D3(BJ)": 60.0, "PBE0-D3(BJ)": 63.4, "r²SCAN-D4": 61.9, "range": "9.3 kJ/mol, 15% of their mean size", "signs": "agree"}, "of_which_zero_point_kJ_mol": 15.9, "entropy_at_298_K_J_mol_K": -153.0, "parting": ["Pt–C 2.63 Å, order 0.30", "H–I 2.76 Å, order 0.10"], "forming": ["Pt–I 3.64 Å, order 0.25", "H–C 1.13 Å, order 0.78"], "other_bonds_between_the_two": ["Pt–H 1.98 Å, order 0.18"], "charge_on_the_first_reactants_atoms_e": 0.61, "structure_Å": "Pt 0.00 0.00 0.00; C 0.19 -0.73 -1.91; H 0.55 -1.77 -1.89; H -0.80 -0.65 -2.37; H 0.89 -0.10 -2.47; C 1.94 -0.64 0.16; H 1.97 -1.73 0.33; H 2.40 -0.12 1.02; H 2.51 -0.41 -0.75; C 1.25 2.28 -0.42; H 1.35 2.22 0.67; H 0.95 3.29 -0.71; H 2.18 1.99 -0.92; C -3.00 -1.39 -0.74; H -3.98 -1.69 -0.35; H -2.54 -2.26 -1.22; H -3.15 -0.59 -1.48; C -2.15 -0.87 0.37; C -2.18 0.41 0.93; H -2.83 1.22 0.60; C -1.18 0.50 1.99; H -1.00 1.39 2.60; C -0.51 -0.71 2.09; H 0.30 -0.97 2.77; C -0.98 -1.54 0.97; H -0.71 -2.58 0.80; I -2.07 2.15 -2.09; H 0.38 1.73 -0.88"}], "lowest_complexes_found": [{"what": "an intermediate that of the reacting bonds has only the old Pt–C and the new H–C", "enthalpy_over_the_free_reactants_at_298_K_kJ_mol": {"ωB97M-V": 71.1, "PW6B95-D3(BJ)": 65.9, "PBE0-D3(BJ)": 65.7, "r²SCAN-D4": 67.8, "range": "5.4 kJ/mol, 8% of their mean size", "signs": "agree"}, "entropy_at_298_K_J_mol_K": -144.0, "parting": ["Pt–C 2.51 Å, order 0.36", "H–I 2.76 Å, order 0.13"], "forming": ["Pt–I 3.85 Å, order 0.15", "H–C 1.15 Å, order 0.73"], "other_bonds_between_the_two": ["Pt–H 1.90 Å, order 0.20"], "charge_on_the_first_reactants_atoms_e": 0.63}]}], "rates": {"°C": [100, 200, 300, 400], "log10_rate_constant_cm3_per_molecule_and_s": {"ωB97M-V": [-26.5, -23.9, -22.2, -20.9], "PW6B95-D3(BJ)": [-25.5, -23.1, -21.5, -20.3], "PBE0-D3(BJ)": [-24.0, -21.9, -20.5, -19.5], "r²SCAN-D4": [-23.9, -21.9, -20.5, -19.5], "range": [2.6, 2.0, 1.7, 1.4]}, "ωB97M-V_log10_chance_per_collision": [-16.9, -14.4, -12.6, -11.4], "ωB97M-V_limited_at_300_°C_by": "a saddle", "ωB97M-V_tunnelling_factor_at_the_highest_saddle": [1.9, 1.4, 1.3, 1.2]}, "run_times": ["search over shapes, conformers and spins, with the learned potential OrbMol-v2 (26 atoms): 144 s on 16 vCPUs (AMD EPYC).", "ωB97X-D3(BJ) relaxations and vibrations, and single points in four functionals, in PySCF, 2 runs (23 to 26 atoms): 2,424 to 6,431 s each on 8 vCPUs (AMD EPYC, Intel Xeon).", "search over shapes, conformers and spins, with the learned potential OrbMol-v2, 3 runs (2 to 23 atoms): 7 to 125 s each on 4 vCPUs (Intel Xeon).", "ωB97X-D3(BJ) relaxations and vibrations, and single points in four functionals, in PySCF, 2 runs (2 to 5 atoms): 11 to 15 s each on 4 vCPUs (AMD EPYC).", "search for a reaction's path, with the learned potential OrbMol-v2, 2 runs (28 atoms): 1,131 to 2,050 s each on 16 vCPUs (AMD EPYC, Intel Xeon).", "ωB97X-D3(BJ) saddle search and vibrations, and single points in four functionals, in PySCF, 2 runs (28 atoms): 1,998 to 2,487 s each on 16 vCPUs (AMD EPYC).", "ωB97X-D3(BJ) relaxation of a complex, its vibrations, and single points in four functionals, in PySCF (28 atoms): 2,773 s on 16 vCPUs (AMD EPYC)."]}